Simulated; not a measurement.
{"formula": "Al(SeO4)F", "space_group": "C2/c", "property": "infrared spectrum", "method": {"name": "r²SCAN, from the harmonic vibrations at Γ and the Born charges", "program": "dft", "known_error": "In our tests of r²SCAN on 200 measured infrared and Raman lines of 41 crystals, half of the frequencies were within 1.6% and nine in ten within 7%, soft ones worst, but no intensity was compared with a measurement."}, "notes": ["By symmetry, the optical modes are 8Ag + 10Bg, seen in Raman spectra alone; and 10Au + 11Bu, seen in infrared spectra alone.", "Only a few kinds of bond are examined in naming a mode's motion, so it may also stretch others.", "The lines are at their harmonic, transverse frequencies. Stability away from Γ wasn't calculated. Intensities are areas, averaged over directions and for a mole of the formula as it's written. A relative one has the largest as 100, and is null where symmetry forbids the line. Brackets give the direction of the field that is absorbed. Only the main shares of the kinetic energy are given.", "The remaining notes are on the crystal's structure and ground state.", "The gap in r²SCAN is typically 20 to 30% too narrow, by our tests."], "caution": "Some of these results are doubtful; see the notes after them.", "structure": {"cell": {"a": 6.591, "b": 8.148, "c": 6.902, "beta": 115}, "sites": [["Al", "4a", 0, 0, 0], ["Se", "4e", 0, 0.3239, 0.25], ["O", "8f", 0.1017, 0.211, 0.1149], ["O", "8f", 0.1964, 0.4413, 0.4181], ["F", "4e", 0, 0.9329, 0.25]], "relaxed_in": "r²SCAN", "starting_structure": "a guess, made by putting other elements into another crystal's structure, and relaxing or resizing it with learned potentials"}, "values": {"infrared_active_lines": 21, "strongest_line_cm-1": 925, "its_intensity_km_per_mol": 598, "total_intensity_km_per_mol": 3792, "highest_polar_longitudinal_frequency_cm-1": 1017, "lines": [{"frequency_cm-1": 62, "symmetry": "Bg", "relative_intensity": null, "raman_active": true, "kinetic_energy": "O 76%, Se 20%"}, {"frequency_cm-1": 128, "symmetry": "Bg", "relative_intensity": null, "raman_active": true, "kinetic_energy": "O 53%, Se 34%"}, {"frequency_cm-1": 131, "symmetry": "Ag", "relative_intensity": null, "raman_active": true, "kinetic_energy": "O 63%, Se 36%"}, {"frequency_cm-1": 154, "symmetry": "Au (∥ b)", "relative_intensity": 0, "raman_active": false, "kinetic_energy": "O 83%"}, {"frequency_cm-1": 156, "symmetry": "Bu (⊥ b)", "relative_intensity": 1, "raman_active": false, "kinetic_energy": "O 80%"}, {"frequency_cm-1": 219, "symmetry": "Bg", "relative_intensity": null, "raman_active": true, "kinetic_energy": "Se 56%, O 35%"}, {"frequency_cm-1": 237, "symmetry": "Ag", "relative_intensity": null, "raman_active": true, "kinetic_energy": "O 58%, Se 24%, F 17%"}, {"frequency_cm-1": 239, "symmetry": "Bu (⊥ b)", "relative_intensity": 2, "raman_active": false, "kinetic_energy": "F 29%, Al 25%, O 25%"}, {"frequency_cm-1": 257, "symmetry": "Au (∥ b)", "relative_intensity": 5, "raman_active": false, "kinetic_energy": "F 52%, O 27%"}, {"frequency_cm-1": 270, "symmetry": "Bu (⊥ b)", "relative_intensity": 9, "raman_active": false, "kinetic_energy": "F 43%, O 28%, Al 25%"}, {"frequency_cm-1": 275, "symmetry": "Bg", "relative_intensity": null, "raman_active": true, "kinetic_energy": "O 61%, F 30%"}, {"frequency_cm-1": 285, "symmetry": "Bu (⊥ b)", "relative_intensity": 20, "raman_active": false, "kinetic_energy": "O 64%, F 15%"}, {"frequency_cm-1": 294, "symmetry": "Au (∥ b)", "relative_intensity": 41, "raman_active": false, "kinetic_energy": "O 60%, Al 33%"}, {"frequency_cm-1": 296, "symmetry": "Bg", "relative_intensity": null, "raman_active": true, "kinetic_energy": "O 48%, F 42%"}, {"frequency_cm-1": 306, "symmetry": "Ag", "relative_intensity": null, "raman_active": true, "kinetic_energy": "F 49%, O 47%"}, {"frequency_cm-1": 334, "symmetry": "Bu (⊥ b)", "relative_intensity": 41, "raman_active": false, "kinetic_energy": "Al 44%, O 40%"}, {"frequency_cm-1": 345, "symmetry": "Bu (⊥ b)", "relative_intensity": 59, "raman_active": false, "kinetic_energy": "Al 44%, O 39%"}, {"frequency_cm-1": 350, "symmetry": "Ag", "relative_intensity": null, "raman_active": true, "kinetic_energy": "O 79%, F 21%"}, {"frequency_cm-1": 362, "symmetry": "Au (∥ b)", "relative_intensity": 2, "raman_active": false, "kinetic_energy": "O 79%"}, {"frequency_cm-1": 413, "symmetry": "Au (∥ b)", "relative_intensity": 27, "raman_active": false, "kinetic_energy": "Al 49%, O 33%, F 17%"}, {"frequency_cm-1": 419, "symmetry": "Ag", "relative_intensity": null, "raman_active": true, "kinetic_energy": "O 87%"}, {"frequency_cm-1": 439, "symmetry": "Bg", "relative_intensity": null, "raman_active": true, "kinetic_energy": "O 78%, Se 22%"}, {"frequency_cm-1": 461, "symmetry": "Bu (⊥ b)", "relative_intensity": 39, "raman_active": false, "kinetic_energy": "Al 49%, O 35%, Se 16%"}, {"frequency_cm-1": 476, "symmetry": "Ag", "relative_intensity": null, "raman_active": true, "kinetic_energy": "O 85%"}, {"frequency_cm-1": 485, "symmetry": "Bg", "relative_intensity": null, "raman_active": true, "kinetic_energy": "O 51%, F 42%"}, {"frequency_cm-1": 490, "symmetry": "Au (∥ b)", "relative_intensity": 11, "raman_active": false, "kinetic_energy": "Al 49%, O 35%"}, {"frequency_cm-1": 519, "symmetry": "Au (∥ b)", "relative_intensity": 38, "raman_active": false, "kinetic_energy": "O 67%, Al 32%"}, {"frequency_cm-1": 550, "symmetry": "Bg", "relative_intensity": null, "raman_active": true, "kinetic_energy": "F 56%, O 37%"}, {"frequency_cm-1": 561, "symmetry": "Bu (⊥ b)", "relative_intensity": 15, "raman_active": false, "kinetic_energy": "O 54%, Al 32%"}, {"frequency_cm-1": 589, "symmetry": "Au (∥ b)", "relative_intensity": 0, "raman_active": false, "kinetic_energy": "Al 85%"}, {"frequency_cm-1": 614, "symmetry": "Bu (⊥ b)", "relative_intensity": 61, "raman_active": false, "kinetic_energy": "F 68%, Al 28%"}, {"frequency_cm-1": 870, "symmetry": "Ag", "relative_intensity": null, "raman_active": true, "kinetic_energy": "O 82%, Se 18%", "motion": "stretches Se–O"}, {"frequency_cm-1": 874, "symmetry": "Bg", "relative_intensity": null, "raman_active": true, "kinetic_energy": "O 81%, Se 19%", "motion": "stretches Se–O"}, {"frequency_cm-1": 888, "symmetry": "Au (∥ b)", "relative_intensity": 83, "raman_active": false, "kinetic_energy": "O 83%, Se 16%", "motion": "stretches Se–O"}, {"frequency_cm-1": 892, "symmetry": "Bu (⊥ b)", "relative_intensity": 66, "raman_active": false, "kinetic_energy": "O 80%, Se 19%", "motion": "stretches Se–O"}, {"frequency_cm-1": 925, "symmetry": "Bu (⊥ b)", "relative_intensity": 100, "raman_active": false, "kinetic_energy": "O 83%, Se 16%", "motion": "stretches Se–O"}, {"frequency_cm-1": 933, "symmetry": "Ag", "relative_intensity": null, "raman_active": true, "kinetic_energy": "O 99%", "motion": "stretches Se–O"}, {"frequency_cm-1": 944, "symmetry": "Au (∥ b)", "relative_intensity": 12, "raman_active": false, "kinetic_energy": "O 93%", "motion": "stretches Se–O"}, {"frequency_cm-1": 971, "symmetry": "Bg", "relative_intensity": null, "raman_active": true, "kinetic_energy": "O 80%, Se 17%", "motion": "stretches Se–O"}]}, "ground_state": {"method": "r²SCAN", "program": "dft", "energy_above_hull_meV_per_atom": 0, "magnetic_order": "none"}, "notes_on_the_results": {"notes": ["The second strongest line, at 888 cm⁻¹, is 83% as strong as the strongest, so a small error could make them change places.", "The Born charges, as means over directions and each element's atoms, are 3.38 for Al, 3.45 for Se, −1.41 for O and −1.19 for F. A line's dipole needn't follow from the mean Born charges, since their principal values run from 2.39 to 4.21 for Al, from −2.54 to −0.85 for O and from −1.70 to −0.92 for F.", "The remaining notes are on the crystal's structure and ground state.", "The crystal's relaxation moved far from the starting structure.", "The crystal's relaxation began in space group P-1 with 14 atoms in the primitive cell, and ended within 0.03 Å of the higher symmetry of space group C2/c."]}, "run_times": {"this_property": ["r²SCAN DFPT Γ-point phonons, permittivity and Born charges with their ground state (14 atoms, 72 k-points, further k-points of its own for the field's response): 36 s on 16 vCPUs (Intel Xeon)."]}}